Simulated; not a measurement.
{"series": "Local modes of C_Si–O_i in α-quartz SiO₂, by charge", "what_changes": "the charge", "about": "These values are gathered from the members' own records, and the series may have further members that aren't given here. A pair of members is compared in the methods that have both. The methods disagree on it if two put it in opposite orders, each by more than any stated margin, and it's otherwise too close to tell if one is within that margin. Signs are counted likewise. A percentage is null where the mean size is within the margin. Agreement between methods doesn't show that they're right.", "quantities": [{"quantity": "the harmonic wavenumber of the highest local vibrational mode of the defect's light atoms and their neighbours, in cm⁻¹", "methods_and_checks": ["Plane-wave PAW DFT in VASP, by finite displacements, in cells of 64 to 224 sites. Each method relaxes the defect itself, on one fixed lattice. A mode counts as local only outside the host's phonon bands, so a defect with none may still vibrate faster than one whose mode lies in a gap between them. Another method's value is for the mode that is highest in r²SCAN, though it may not be that method's own highest. It's r²SCAN's value times their ratio, which may be from a smaller cell or fewer k-points. A small v is a vacancy. For modes of heavier atoms, r²SCAN passed a check against 45 measured lines in semiconductors, with none in an oxide. It found no mode for one. Its harmonic values of the rest were 2.0% off on average and 9% at worst, and its changes between defects in one host were 8% off, with the right sign in 269 of the 270 that were over 3%. HSE06 was about 2% off, and PBEsol and RPBE 3 to 4% too low."], "members": [{"member": "0", "note": "In r²SCAN it lies in the gap between the host's phonon bands, from 861 to 1062 cm⁻¹. The light atom with the largest share is C (55%), which is nearest to O at 1.38 Å and O at 1.38 Å.", "r²SCAN": 1035.0, "HSE06": 1088.0, "PBEsol": 1020.0, "RPBE": 988.0}, {"member": "+1", "note": "In r²SCAN it lies 24% above the host's phonon bands. The light atom with the largest share is C (67%), which is nearest to O at 1.28 Å and O at 1.28 Å.", "r²SCAN": 1525.0, "HSE06": 1573.0, "PBEsol": 1501.0, "RPBE": 1475.0}], "agreement": {"margin": 10.0, "all methods": {"on_each_member's_sign": {"agree": 2, "disagree": 0}, "on_each_pair's_order": {"agree": 1, "disagree": 0}}, "HSE06 against r²SCAN": {"on_each_member's_sign": {"agree": 2, "disagree": 0}, "on_each_pair's_order": {"agree": 1, "disagree": 0}, "mean_difference": 50.5, "mean_absolute_difference_as_percent_of_the_mean_size": 3.9, "mean_absolute_difference_in_changes_between_members_as_percent_of_their_mean_size": 1.0}, "PBEsol against r²SCAN": {"on_each_member's_sign": {"agree": 2, "disagree": 0}, "on_each_pair's_order": {"agree": 1, "disagree": 0}, "mean_difference": -19.5, "mean_absolute_difference_as_percent_of_the_mean_size": 1.5, "mean_absolute_difference_in_changes_between_members_as_percent_of_their_mean_size": 1.8}, "RPBE against r²SCAN": {"on_each_member's_sign": {"agree": 2, "disagree": 0}, "on_each_pair's_order": {"agree": 1, "disagree": 0}, "mean_difference": -48.5, "mean_absolute_difference_as_percent_of_the_mean_size": 3.8, "mean_absolute_difference_in_changes_between_members_as_percent_of_their_mean_size": 0.6}}}]}